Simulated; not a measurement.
{"formula": "SrGa2P2", "space_group": "P2_1/c", "property": "Bader charges", "method": {"name": "r²SCAN, with Bader's analysis of the density", "program": "our DFT code", "known_error": "In our tests on over 100 crystals, our DFT code's and VASP's mean charges of an element differed by 0.01 e in the median, and by about 0.3 e at most, in perchlorates, where our DFT code's match a calculation with all the electrons."}, "notes": ["A Bader charge is not an oxidation state: in a salt it's usually smaller, and in an alloy it also counts how the atoms share the space.", "Our own script averages the atoms' charges, and gives any maximum of the density on a bond between two like atoms of a non-metal or metalloid to those atoms.", "The remaining notes are on the crystal's structure and ground state.", "The gap in r²SCAN is typically 20 to 30% too narrow, by our tests."], "caution": "The crystal's structure or ground state is in some doubt; see the notes after the results.", "structure": {"cell": {"a": 7.178, "b": 9.555, "c": 7.274, "beta": 115.42}, "sites": [["Sr", "4e", 0.0742, 0.1086, 0.2752], ["Ga", "4e", 0.4341, 0.0129, 0.7612], ["Ga", "4e", 0.4412, 0.7123, 0.8675], ["P", "4e", 0.2302, 0.6759, 0.0443], ["P", "4e", 0.2834, 0.111, 0.9716]], "relaxed_in": "r²SCAN", "starting_structure": "a guess, made by putting other elements into another crystal's structure, and relaxing or resizing it with learned potentials"}, "values": {"mean_charges_e": {"Sr": 1.49, "Ga": 0.55, "P": -1.29}, "mean_basin_volumes_Å3": {"Sr": 19.9, "Ga": 16.7, "P": 29.7}}, "ground_state": {"method": "r²SCAN", "program": "our DFT code", "energy_above_hull_meV_per_atom": 35, "magnetic_order": "none"}, "notes_on_the_results": {"notes": ["The remaining notes are on the crystal's structure and ground state.", "The crystal lies 35 meV per atom above another structure of this formula, one built by analogy with a form of SrGa₂As₂, in space group P2/m."]}, "run_times": {"this_property": ["Our DFT code, r²SCAN single point with Bader charges (20 atoms, 90 k-points): 17 s on 16 vCPUs (Intel Xeon)."]}}